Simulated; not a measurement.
{"title": "Diffusion of Pt through TaC, as an interstitial", "series": ["Guests in TaC, between the sites", "Pt in conducting carbides, between the sites"], "method": "Plane-wave PAW DFT in our DFT code, in a neutral periodic cell of the ideal crystal, of fixed size, at 0 K, with no zero-point energy or spin–orbit coupling. The learned potential PET-OMat-S 1.0 proposed starting structures, and gives none of the values. r²SCAN relaxed them with quicker settings: a 2×2×2 k-mesh, a smearing of 0.2 eV, coarser grids, larger cores for a host's late metals, and plane waves that fade out around 390 eV. r²SCAN's energies are single points at those structures, on a 5×5×5 mesh (interpolated from a coarser one) with that cutoff at 570 eV and a search for lower electronic and magnetic states, and are extrapolated from a smearing of 0.1 eV to none. PBEsol, RPBE and optB86b-vdW gave single points on the coarse mesh, with spin only where r²SCAN has moments and with those structures stretched to each one's own lattice, and take r²SCAN's correction for the mesh. Tantalum has 13 valence electrons.", "search": "The potential found 9 forms and tried 69 paths between them. r²SCAN then made 15 relaxations, screened the saddles that could matter by single points, and made 7 climbing-image elastic bands, from bent starts. No saddle's vibrations were calculated. The search lets the guest push out a host atom that stays near, but adds no other defect to the ideal crystal. This is diffusion through the perfect lattice, while in a real film grain boundaries are often much faster.", "definitions": "The migration barrier is the highest saddle of the lowest path found on which the guest can travel without end, over the defect's lowest form. The highest saddle over the guest's own element is the solution energy plus the barrier. The guest comes from face-centred cubic Pt. The host's formation energy takes its carbon from diamond. A relaxation volume is by how much the defect would swell a free crystal, and directions are on the conventional cell's three axes.", "known_errors": "Interstitials' barriers in compounds haven't been checked against measurements. In tests, a final mesh 1.6 times as dense moved 9 barriers by 0.01 eV on average (0.4% of their size, and 0.03 eV at most), and 21 vacancies' formation energies by 0.03 eV on average (1.4% of their size, and 0.13 eV at most). Cells of twice the size moved 14 barriers by 0.09 eV on average (3.0% of their size, and 0.39 eV at most), and 12 vacancies' formation energies by 0.07 eV on average (2.3% of their size, and 0.29 eV at most). VASP in our DFT code's place moved 7 barriers by 0.01 eV on average (0.3% of their size, and 0.02 eV at most), and 4 vacancies' formation energies by 0.01 eV on average (0.3% of their size, and 0.02 eV at most). The search can miss a lower path or form. Of 53 routes that a test searched again, twice as hard and with other potentials, 4 ended with a saddle or a resting form over 0.1 eV lower, and 2 with one that much higher, by up to 23% of the barrier. ", "host": {"name": "TaC", "structure": "rock salt", "space_group": "Fm-3m (225)", "r²SCAN lattice constants, Å": [4.462, 4.462, 4.462], "r²SCAN bulk modulus, GPa": 336, "supercell": "128 sites, at least 12.62 Å from their images", "formation energy, eV per atom": {"r²SCAN": -0.74, "PBEsol": -0.68, "RPBE": -0.65, "optB86b-vdW": -0.7}, "r²SCAN mean Bader charges, e": {"Ta": 2.0, "C": -2.0}, "r²SCAN chemical potentials, in eV from the pure elements'": {"Ta-rich (where C vacancies cost nothing)": {"Ta": -0.85, "C": -0.63}, "C-rich": {"Ta": -1.48, "C": 0.0}}}, "values": {"migration barrier, eV": {"r²SCAN": 2.7, "PBEsol": 2.94, "RPBE": 2.74, "optB86b-vdW": 2.84}, "solution energy, eV": {"r²SCAN": 8.72, "PBEsol": 8.71, "RPBE": 8.43, "optB86b-vdW": 8.62}, "highest saddle over the guest's own element, eV": {"r²SCAN": 11.43, "PBEsol": 11.64, "RPBE": 11.17, "optB86b-vdW": 11.46}, "directions": "That barrier is for travel in all three dimensions.", "with the guest never resting on a host atom's site": {"lowest such form over the lowest of all, eV": {"r²SCAN": 0.78, "PBEsol": 1.05, "RPBE": 0.89, "optB86b-vdW": 1.02}, "migration barrier from that form, eV": {"r²SCAN": 1.93, "PBEsol": 1.94, "RPBE": 1.86, "optB86b-vdW": 1.85}}, "agreement": "r²SCAN, PBEsol, RPBE and optB86b-vdW put the migration barrier from 2.70 to 2.94 eV, a spread of 9% of r²SCAN's value."}, "rates": {"about": "Each is log₁₀ of a rate in s⁻¹, as ν exp(−E/kT) with that functional's energy. ν is 3 THz, the frequency in a sine-shaped well of the limiting hop's r²SCAN height, length and mass. That leaves out the entropy and the number of equivalent hops, which can add two or more decades, and an error of 0.1 eV is 0.75 decades at 400 °C.", "one interstitial's passages over the highest saddle": {"100 °C": {"r²SCAN": -24.0, "PBEsol": -27.2, "RPBE": -24.5, "optB86b-vdW": -25.9}, "400 °C": {"r²SCAN": -7.8, "PBEsol": -9.5, "RPBE": -8.0, "optB86b-vdW": -8.8}, "800 °C": {"r²SCAN": -0.2, "PBEsol": -1.3, "RPBE": -0.4, "optB86b-vdW": -0.9}}}, "the lowest form, in r²SCAN": {"form": "The guest is on a site of C, 0.05 Å from its centre. An atom of C (2.0 Å from the guest) lies off the sites, 1.41 Å from an atom of C.", "guest's nearest atoms' distances, Å": {"C": [2.03], "Ta": [2.49, 2.49, 2.49, 2.49, 2.54, 2.54]}, "guest's Bader charge, e": -1.19, "guest's Bader volume, Å³": 17.4, "guest's moment, μB": 0.0, "relaxation volume, Å³": 24.6, "atoms around the guest (x y z from it, Å)": "C 1.37 0.60 1.37; Ta -0.04 -2.48 -0.04; Ta -2.49 -0.04 -0.07; Ta -0.06 -0.04 -2.49; Ta -0.01 2.49 -0.01; Ta 2.53 -0.13 -0.20; Ta -0.20 -0.13 2.53; C 2.24 -0.10 2.24; C -2.27 2.22 -0.03; C -0.03 2.22 -2.27; C 2.23 -2.28 -0.04; C -0.04 -2.28 2.23; C 2.23 -0.03 -2.31; C -2.31 -0.03 2.23; C -0.03 -2.28 -2.27; C -2.27 -2.28 -0.03; C -2.28 -0.03 -2.28; C 2.27 2.31 -0.10; C -0.10 2.31 2.27"}, "the highest saddle, in r²SCAN": {"on a hop in which": "the guest moves 2.23 Å", "guest's nearest atoms' distances, Å": {"C": [1.96, 1.96], "Ta": [2.27, 2.3]}, "guest's Bader charge, e": -0.51, "guest's Bader volume, Å³": 14.5, "guest's moment, μB": 0.0, "relaxation volume, Å³": 28.0, "atoms around the guest (x y z from it, Å)": "C -0.01 -1.42 -1.36; C 0.01 1.36 1.42; Ta 0.00 1.61 -1.61; Ta 0.00 -1.62 1.63; Ta 2.22 -1.17 -1.12; Ta -2.21 -1.18 -1.13; Ta -2.22 1.13 1.17; Ta 2.21 1.13 1.18; C -2.22 1.17 -1.17; C 2.22 1.17 -1.16; C 2.22 -1.20 1.21; C -2.22 -1.21 1.20"}, "path": {"about": "Energies here are r²SCAN's with the quicker settings, over form A, which is the lowest with the final ones. These hops can be repeated without end, and each round advances the guest by 2.23 Å along [1 0 0] on average.", "forms": {"A": {"energy, eV": 0.0, "form": "The guest is on a site of C, 0.05 Å from its centre. An atom of C (2.0 Å from the guest) lies off the sites, 1.41 Å from an atom of C."}, "B": {"energy, eV": 0.83, "form": "The guest lies off the sites, 1.93 Å from the nearest."}}, "hops": [{"from": "B", "to": "B", "in which": "the guest moves 2.23 Å", "top, eV": 2.62}]}, "run_times": ["r²SCAN relaxation of the perfect supercell, in our DFT code (128 atoms): 65 s on 16 vCPUs (AMD EPYC).", "r²SCAN single points at the full cutoff, on the fine mesh with a search for lower electronic states, and on the coarse mesh, in our DFT code, 5 runs (128 to 129 atoms): 507 to 890 s each on 32 vCPUs (AMD EPYC, Intel Xeon).", "single points in PBEsol, RPBE, optB86b-vdW, in our DFT code, 2 runs (128 to 129 atoms): 298 to 1,013 s each on 8 vCPUs (AMD EPYC, Intel Xeon).", "relaxations of a reference crystal or molecule in each functional, in our DFT code, 8 runs (1 to 8 atoms): 9 to 24 s each on 8 vCPUs (AMD EPYC).", "a search for forms and paths with the learned potential PET-OMat-S 1.0, which only proposes structures (129 atoms): 947 s on 8 vCPUs (Intel Xeon).", "a stretch of the search for the lowest path, which is many r²SCAN relaxations and elastic bands, in our DFT code, 2 runs (129 atoms): 1,384 to 2,767 s each on 16 vCPUs (AMD EPYC)."]}